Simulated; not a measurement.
{"series": "Local modes of F_i(+1) across hosts", "what_changes": "the host", "about": "These values are gathered from the members' own records, and the series may have further members that aren't given here. A pair of members is compared in the methods that have both. The methods disagree on it if two put it in opposite orders, each by more than any stated margin, and it's otherwise too close to tell if one is within that margin. Signs are counted likewise. A percentage is null where the mean size is within the margin. Agreement between methods doesn't show that they're right.", "quantities": [{"quantity": "the harmonic wavenumber of the highest local vibrational mode of the defect's light atoms and their neighbours, in cm⁻¹", "methods_and_checks": ["Plane-wave PAW DFT in VASP, by finite displacements, in cells of 64 to 224 sites. Each method relaxes the defect itself, on one fixed lattice. A mode counts as local only outside the host's phonon bands, so a defect with none may still vibrate faster than one whose mode lies in a gap between them. Another method's value is for the mode that is highest in r²SCAN, though it may not be that method's own highest. It's r²SCAN's value times their ratio, which may be from a smaller cell or fewer k-points. A small v is a vacancy. For modes of heavier atoms, r²SCAN passed a check against 45 measured lines in semiconductors, with none in an oxide. It found no mode for one. Its harmonic values of the rest were 2.0% off on average and 9% at worst, and its changes between defects in one host were 8% off, with the right sign in 269 of the 270 that were over 3%. HSE06 was about 2% off, and PBEsol and RPBE 3 to 4% too low."], "members": [{"member": "4H-SiC", "note": "In r²SCAN no such mode was found."}, {"member": "germanium", "note": "In r²SCAN it lies 73% above the host's phonon bands. The light atom with the largest share is F (92%), which is nearest to Ge at 1.90 Å and Ge at 1.90 Å.", "r²SCAN": 512.0, "HSE06": 526.0, "PBEsol": 470.0, "RPBE": 461.0}, {"member": "silicon", "note": "In r²SCAN it lies 16% above the host's phonon bands. The light atom with the largest share is F (80%), which is nearest to Si at 1.75 Å and Si at 1.75 Å.", "r²SCAN": 603.0, "HSE06": 600.0, "PBEsol": 546.0, "RPBE": 544.0}, {"member": "wurtzite GaN", "note": "In r²SCAN it lies 5% above the host's phonon bands, but so near them that the longest longitudinal optical waves, which the cell lacks, may reach it. The light atom with the largest share is F (47%), which is nearest to N at 1.52 Å and Ga at 1.92 Å.", "r²SCAN": 777.0, "HSE06": 887.0, "PBEsol": 748.0, "RPBE": 740.0}], "agreement": {"margin": 10.0, "all methods": {"on_each_member's_sign": {"agree": 3, "disagree": 0}, "on_each_pair's_order": {"agree": 3, "disagree": 0}}, "HSE06 against r²SCAN": {"on_each_member's_sign": {"agree": 3, "disagree": 0}, "on_each_pair's_order": {"agree": 3, "disagree": 0}, "mean_difference": 40.3, "mean_absolute_difference_as_percent_of_the_mean_size": 6.7, "mean_absolute_difference_in_changes_between_members_as_percent_of_their_mean_size": 42.6}, "PBEsol against r²SCAN": {"on_each_member's_sign": {"agree": 3, "disagree": 0}, "on_each_pair's_order": {"agree": 3, "disagree": 0}, "mean_difference": -42.7, "mean_absolute_difference_as_percent_of_the_mean_size": 6.8, "mean_absolute_difference_in_changes_between_members_as_percent_of_their_mean_size": 10.6}, "RPBE against r²SCAN": {"on_each_member's_sign": {"agree": 3, "disagree": 0}, "on_each_pair's_order": {"agree": 3, "disagree": 0}, "mean_difference": -49.0, "mean_absolute_difference_as_percent_of_the_mean_size": 7.8, "mean_absolute_difference_in_changes_between_members_as_percent_of_their_mean_size": 8.3}}}]}